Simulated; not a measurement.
{"material": "P6/mmm YB₂(11-20) on Fm-3m PbS(100)", "family": "metals on semiconductors and insulators", "design": {"substrate": "PbS", "film": "YB2", "fit": 1}, "method": "One abrupt interface between two stoichiometric slabs in vacuum, at 0 K, with the film strained to the substrate. Indices are on the axes of each space group's standard setting. Each crystal was relaxed beforehand in r²SCAN+rVV10 in VASP. The learned potential PET-MAD ranked its faces and endings, and with D3 chose the arrangement, and but for magnetic metals and some other magnets set the film's thinning and inner displacements and each slab's far face, which DFT holds as they are. r²SCAN+rVV10 in our DFT code (PAW, 480 eV, dipole correction) relaxed up to 6 Å on each side of the interface, and the same atoms of each slab alone, for up to three pairs of endings. The values are those of the pair with the highest work of separation less the cost of its two cuts, which is the potential's less what the bare slabs gain in DFT. Band edges are those of the unstrained bulk crystals in HSE06, plus any spin–orbit shift, lined up by the atoms' potentials in each slab's middle, and followed to the interface along any field there. The spin–orbit shifts of PbS are HSE06's own, on that build. They're how far the whole zone's edges move, against the mean potential, when the coupling is turned on.", "check_against_measurements": {"summary": "The barriers were compared with published measurements on 249 pairs, whatever face was measured and with a pair's two barriers related by its measured gap, and were 0.45 eV off for electrons and 0.53 for holes (root mean square), with the largest misses on wide gaps. Their differences between two substrates under one metal beat predicting none, though for electrons only narrowly without the gaps of over 5 eV, but those between two metals on one substrate didn't: they were 0.44 eV off against 0.38, though 70% of those measured at 0.2 eV or more had the right sign. The works were compared with those of 62 pairs, mostly from liquid drops on ceramics or glass and then raised by 28% (the median by which the solid metals' calculated surface energies exceed their liquids' measured surface tensions), and were 0.76 J/m² too high on average, most of all on nitrides, SiC and diamond, and their differences were worse than predicting none (1.04 against 0.54 J/m²). The dipole is unchecked. Where two metals' barriers were calculated to differ by 0.65 eV or more, the measured difference was typically a third of that, so a ranking of metals is the calculation's, and may not hold in real contacts. The 25 electron barriers that were calculated at 0.6 eV or less, with 1.5 eV or more for holes, were 0.5 eV too low on average. About a fifth of the library was added after this comparison: most of its magnets, ordered alloys and semimetals, every crystal of over 24 atoms, and those with Pr, Nd or a noble gas. Eleven electron barriers with those metals, seven of them Cr's, were then 0.77 eV off, or 0.43 without Cr on BN, which was 2.2 eV too low. Three more were stopped unfinished.", "properties": {"electron barrier": {"bar": "missed, with an error in a change of substrate of 0.63 eV, against a bar of 0.40 and 1.31 for predicting no change", "least_change_taken_as_resolved": "0.65 eV"}, "hole barrier": {"bar": "missed, with an error in a change of substrate of 0.80 eV, against a bar of 0.40 and 1.71 for predicting no change", "least_change_taken_as_resolved": "0.8 eV"}}, "failed": {"a barrier's change between two metals on one substrate": "an error of 0.44 eV, against a bar of 0.40 and 0.38 for predicting no change", "work of separation": "an error in a change of 1.04 J/m², against a bar of 0.45 and 0.54 for predicting no change"}}, "known_limit": "Against measurements of liquid metals on crystals with a gap, this method's works of separation did worse than predicting no change. They are those of ideal, clean faces, and can be many times the measured ones, above all on diamond, SiC and nitrides. Our DFT code often warns that a k-mesh, which is shifted off Γ, lacks the crystal's symmetry. For 107 bulk crystals with that warning, the HSE06 gaps were within 0.1 eV of VASP's. Its effect on the slabs is untested.", "warnings": ["Nothing tests how far the two crystals would react in time, or whether this interface could be grown. Other faces, endings or oxygen contents can give very different values."], "caution": "Some of these results are doubtful; see the notes after them.", "substrate": {"formula": "PbS", "space_group": "Fm-3m", "lattice_lengths_A": [5.944, 5.944, 5.944], "face": "(100)", "cells_in_the_ending": 1, "outer_planes_before_relaxing": "PbS, PbS at 3.0 Å", "on_the_relaxed_bare_face": "each element's outermost atom lies at a depth of 0.0 Å for Pb and 0.0 Å for S", "hse06_gap_eV": 0.3, "r2scan_rvv10_gap_without_spin_orbit_coupling_eV": 0.59, "spin_orbit_coupling_included": true, "bare_ionisation_energy_eV": 4.4, "bare_electron_affinity_eV": 4.1}, "film": {"formula": "YB2", "space_group": "P6/mmm", "lattice_lengths_A": [3.296, 3.296, 3.86], "face": "(11-20)", "cells_in_the_ending": 1, "outer_planes_before_relaxing": "YB₂, YB₂ at 1.6 Å", "on_the_relaxed_bare_face": "each element's outermost atom lies at a depth of 0.0 Å for Y and 0.4 Å for B", "note": "The lattice lengths are the unstrained crystal's, and the bare levels the strained film's.", "bare_work_function_eV": 3.04}, "fit": "3 cells of YB₂(11-20) on 4 of PbS(100), with [1-100] along [001], in 70.7 Å² and 127 atoms; the film is strained by +4.1% and +2.7% in the plane and −0.9% along its normal", "values": {"electron_barrier_eV": null, "hole_barrier_eV": null, "work_of_separation_J_per_m2": 1.75, "shortest_distance_across_A": 1.93, "interface_dipole_eV": null}, "standard_errors": {"electron_barrier_eV": null, "hole_barrier_eV": null, "interface_dipole_eV": null}, "definitions": {"electron_barrier_eV": "The substrate's conduction edge less the Fermi level.", "hole_barrier_eV": "The Fermi level less the substrate's valence edge.", "work_of_separation_J_per_m2": "The energy to part the interface into two relaxed slabs, with the film still strained.", "shortest_distance_across_A": "The shortest distance between an atom of the substrate and one of the film.", "interface_dipole_eV": "How far joining raises the film's levels against the substrate's, from where a common vacuum level puts them.", "standard_errors": "Rough allowances for tied endings, a field in a slab, charge in r²SCAN's bands or a semimetal's gap on the k-mesh. They aren't statistical, and leave out the method's own error."}, "search": ["the learned potential PET-MAD, with D3's dispersion, relaxed 32 placings, and has a work of separation of 1.93 J/m² for this one", "PbS ends, before relaxing and in one cell of its face, in PbS, PbS at 3.0 Å", "YB₂ ends, before relaxing and in one cell of its face, in YB₂, YB₂ at 1.6 Å"], "other_endings": [], "bonding": "shortest distance across 1.93 Å (B–S, the film's atom first); contacts within 1.17 times their covalent radii and 0.7 Å of both atoms' shortest: B–S 2.8 per nm² at 1.93–1.97 Å, B–Pb 5.7 per nm² at 2.42–2.66 Å, Y–S 2.8 per nm² at 2.72–2.78 Å", "structure": {"cell_A": [[4.203, 4.203, 0.0], [-8.407, 8.407, 0.0], [0.0, 0.0, 48.0]], "symbols": "Pb S Pb S Pb S Pb S Pb S Pb S Pb S Pb S Pb S Pb S Pb S Pb S Pb S Pb S Pb S Pb S Pb S Pb S Pb S Pb S Pb S Pb S Pb S Pb S Pb S Pb S Pb S Pb S Pb S Pb S Pb S Pb S Y B B Y B B Y B B Y B B Y B B Y B B Y B B Y B B Y B B Y B B Y B B Y B B Y B B Y B B Y B B Y B B Y B B Y B B Y B B Y B B Y B B", "substrate_atoms": 64, "positions_from_the_learned_potential_A": [[-2.1, 6.31, 7.23], [-4.2, 4.21, 7.28], [-4.2, 4.2, 10.06], [-2.1, 6.3, 10.01], [-2.1, 6.3, 13.16], [-4.2, 4.2, 13.16], [0.0, 8.41, 16.14], [-2.1, 6.3, 16.14], [-2.1, 6.3, 19.11], [0.0, 8.41, 19.11], [0.0, 8.41, 22.08], [-2.1, 6.3, 22.08], [-2.01, 6.47, 24.9], [0.04, 8.32, 24.85], [-3.74, 5.03, 27.43], [-1.84, 8.04, 28.15], [-6.3, 6.31, 7.23], [-4.2, 8.41, 7.28], [-4.2, 8.4, 10.06], [-6.3, 6.3, 10.01], [-6.3, 6.3, 13.16], [-4.2, 8.41, 13.16], [-4.2, 8.41, 16.14], [-6.3, 6.3, 16.14], [-2.1, 10.51, 19.11], [-4.2, 8.41, 19.11], [-4.2, 8.41, 22.08], [-2.1, 10.51, 22.08], [-2.27, 10.54, 24.93], [-4.13, 8.39, 24.9], [-4.1, 9.43, 28.57], [-5.7, 7.28, 29.28], [-6.3, 10.51, 7.23], [0.01, 0.01, 7.28], [-8.4, 8.4, 10.06], [-6.3, 10.51, 10.01], [2.1, 2.1, 13.16], [0.0, 0.0, 13.16], [0.0, 0.0, 16.14], [2.1, 2.1, 16.14], [-6.3, 10.51, 19.11], [0.0, 0.0, 19.11], [0.0, 0.0, 22.08], [-6.3, 10.51, 22.08], [2.03, 2.16, 24.99], [-4.23, 12.49, 24.98], [0.41, 2.17, 28.56], [2.43, 3.97, 29.31], [-2.1, 2.1, 7.23], [0.01, 4.21, 7.28], [0.0, 4.2, 10.06], [-2.1, 2.1, 10.01], [-2.1, 2.1, 13.16], [0.0, 4.2, 13.16], [-0.0, 4.2, 16.14], [-2.1, 2.1, 16.14], [2.1, 6.3, 19.11], [-0.0, 4.2, 19.11], [-0.0, 4.2, 22.08], [-2.1, 2.1, 22.08], [2.1, 6.22, 25.11], [0.07, 4.2, 24.96], [-0.91, 5.38, 28.92], [-2.55, 2.66, 27.94], [1.81, 6.36, 40.77], [-1.1, 6.25, 40.38], [-2.28, 5.07, 40.38], [-0.29, 4.26, 38.99], [-3.11, 4.24, 39.06], [-0.27, 7.08, 39.06], [1.81, 6.36, 37.4], [-0.98, 6.38, 37.35], [-2.41, 4.94, 37.35], [-0.29, 4.26, 35.75], [-3.08, 4.28, 35.74], [-0.31, 7.04, 35.75], [1.81, 6.36, 34.08], [-0.97, 6.39, 34.14], [-2.42, 4.94, 34.14], [-0.28, 4.23, 32.5], [-3.11, 4.25, 32.45], [-0.28, 7.08, 32.47], [1.81, 6.4, 30.62], [-1.05, 6.25, 31.18], [-2.29, 5.06, 31.14], [-0.99, 9.16, 40.77], [-3.9, 9.05, 40.38], [-5.08, 7.87, 40.38], [-3.09, 7.06, 38.99], [-5.92, 7.04, 39.06], [-3.07, 9.88, 39.06], [-0.99, 9.16, 37.4], [-3.78, 9.18, 37.35], [-5.21, 7.75, 37.35], [-3.09, 7.06, 35.75], [-5.88, 7.08, 35.74], [-3.11, 9.85, 35.75], [-0.99, 9.17, 34.09], [-3.76, 9.19, 34.14], [-5.22, 7.73, 34.12], [-3.09, 7.05, 32.49], [-5.88, 7.07, 32.47], [-3.09, 9.85, 32.46], [-1.08, 9.07, 30.61], [-3.87, 9.12, 31.07], [-5.12, 7.84, 31.06], [-3.79, 11.96, 40.77], [1.7, 3.45, 40.38], [0.52, 2.27, 40.38], [-5.89, 9.86, 38.99], [-0.31, 1.44, 39.06], [2.53, 4.28, 39.06], [-3.79, 11.97, 37.4], [1.83, 3.58, 37.35], [0.39, 2.14, 37.35], [-5.9, 9.86, 35.75], [-0.27, 1.47, 35.74], [2.49, 4.24, 35.75], [-3.79, 11.96, 34.1], [1.84, 3.59, 34.13], [0.38, 2.13, 34.13], [-5.9, 9.86, 32.51], [-0.29, 1.46, 32.45], [2.51, 4.25, 32.47], [-3.76, 11.98, 30.74], [1.77, 3.48, 31.05], [0.48, 2.21, 31.04]], "relaxed_positions_A": [[-2.1, 6.31, 7.23], [-4.2, 4.21, 7.28], [-4.2, 4.2, 10.06], [-2.1, 6.3, 10.01], [-2.1, 6.3, 13.16], [-4.2, 4.2, 13.16], [0.0, 8.41, 16.14], [-2.1, 6.3, 16.14], [-2.1, 6.3, 19.11], [0.0, 8.41, 19.11], [0.0, 8.41, 22.08], [-2.1, 6.3, 22.08], [-2.0, 6.46, 24.9], [0.07, 8.32, 24.85], [-3.72, 5.01, 27.44], [-1.84, 8.08, 28.14], [-6.3, 6.31, 7.23], [-4.2, 8.41, 7.28], [-4.2, 8.4, 10.06], [-6.3, 6.3, 10.01], [-6.3, 6.3, 13.16], [-4.2, 8.41, 13.16], [-4.2, 8.41, 16.14], [-6.3, 6.3, 16.14], [-2.1, 10.51, 19.11], [-4.2, 8.41, 19.11], [-4.2, 8.41, 22.08], [-2.1, 10.51, 22.08], [-2.22, 10.55, 24.94], [-4.14, 8.35, 24.91], [-4.1, 9.49, 28.55], [-5.7, 7.28, 29.26], [-6.3, 10.51, 7.23], [0.01, 0.01, 7.28], [-8.4, 8.4, 10.06], [-6.3, 10.51, 10.01], [2.1, 2.1, 13.16], [0.0, 0.0, 13.16], [0.0, 0.0, 16.14], [2.1, 2.1, 16.14], [-6.3, 10.51, 19.11], [0.0, 0.0, 19.11], [0.0, 0.0, 22.08], [-6.3, 10.51, 22.08], [2.04, 2.14, 24.99], [-4.17, 12.51, 24.97], [0.35, 2.08, 28.51], [2.4, 3.98, 29.3], [-2.1, 2.1, 7.23], [0.01, 4.21, 7.28], [0.0, 4.2, 10.06], [-2.1, 2.1, 10.01], [-2.1, 2.1, 13.16], [0.0, 4.2, 13.16], [0.0, 4.2, 16.14], [-2.1, 2.1, 16.14], [2.1, 6.3, 19.11], [0.0, 4.2, 19.11], [0.0, 4.2, 22.08], [-2.1, 2.1, 22.08], [2.13, 6.23, 25.06], [0.07, 4.16, 24.96], [-0.93, 5.46, 28.93], [-2.49, 2.63, 27.93], [1.8, 6.37, 40.76], [-1.12, 6.25, 40.38], [-2.3, 5.08, 40.38], [-0.3, 4.26, 38.98], [-3.13, 4.24, 39.06], [-0.29, 7.08, 39.06], [1.8, 6.37, 37.4], [-0.99, 6.38, 37.35], [-2.42, 4.95, 37.35], [-0.31, 4.26, 35.74], [-3.09, 4.28, 35.74], [-0.32, 7.05, 35.74], [1.79, 6.36, 34.08], [-0.99, 6.4, 34.15], [-2.43, 4.95, 34.14], [-0.28, 4.22, 32.51], [-3.12, 4.27, 32.48], [-0.3, 7.09, 32.52], [1.81, 6.42, 30.62], [-1.05, 6.25, 31.21], [-2.3, 5.05, 31.16], [-1.01, 9.17, 40.76], [-3.92, 9.06, 40.38], [-5.1, 7.88, 40.38], [-3.11, 7.07, 38.98], [-5.93, 7.04, 39.06], [-3.09, 9.89, 39.06], [-1.0, 9.17, 37.4], [-3.79, 9.18, 37.35], [-5.22, 7.75, 37.35], [-3.11, 7.07, 35.74], [-5.89, 7.08, 35.74], [-3.13, 9.85, 35.74], [-1.0, 9.18, 34.09], [-3.78, 9.19, 34.13], [-5.23, 7.74, 34.12], [-3.11, 7.07, 32.5], [-5.9, 7.08, 32.47], [-3.12, 9.87, 32.47], [-1.1, 9.09, 30.62], [-3.91, 9.14, 31.08], [-5.15, 7.86, 31.06], [-3.81, 11.97, 40.76], [1.68, 3.45, 40.38], [0.51, 2.27, 40.38], [-5.91, 9.87, 38.98], [-0.33, 1.44, 39.06], [2.52, 4.28, 39.06], [-3.81, 11.97, 37.4], [1.81, 3.58, 37.35], [0.38, 2.15, 37.35], [-5.91, 9.87, 35.74], [-0.29, 1.48, 35.74], [2.48, 4.25, 35.74], [-3.81, 11.97, 34.1], [1.82, 3.59, 34.12], [0.36, 2.13, 34.13], [-5.93, 9.87, 32.53], [-0.3, 1.45, 32.46], [2.5, 4.26, 32.47], [-3.77, 11.98, 30.74], [1.77, 3.49, 31.06], [0.46, 2.22, 31.03]], "largest_force_eV_per_A": 0.036}, "notes_on_the_results": {"warnings": ["Spin–orbit coupling may close or invert PbS's gap, so its edges may be out by a few tenths of an eV.", "The joined cell has rearranged, moving an atom of S in PbS by 2.3 Å, and another search could end elsewhere.", "The comparison with measurements had no search of the whole zone, and took every spin–orbit shift from r²SCAN, so it doesn't test how the edges of PbS are found here."], "why_null": "Values of electron_barrier_eV, hole_barrier_eV and interface_dipole_eV that aren't known to be sound are left out."}, "run_times": ["structure search with the learned potential PET-MAD and D3 (127 atoms): 175 s on 16 vCPUs (Intel Xeon).", "r²SCAN+rVV10 potentials and edges of a bulk crystal in our DFT code (2 atoms): 5 s on 16 vCPUs (AMD EPYC).", "HSE06 band edges of a bulk crystal in our DFT code (2 atoms): 8 s on 16 vCPUs (AMD EPYC).", "r²SCAN+rVV10 relaxation of a slab in our DFT code, 3 runs (63 to 127 atoms): 51 to 342 s each on 16 vCPUs (Intel Xeon).", "r²SCAN+rVV10 single point of a slab in our DFT code, 3 runs (63 to 127 atoms): 68 to 343 s each on 16 vCPUs (Intel Xeon).", "HSE06 band edges of PbS, at listed points and over the zone, in our DFT code (2 atoms): 9 s on 16 vCPUs (AMD EPYC).", "HSE06 band edges of PbS over the zone, without and with spin–orbit coupling, each started from r²SCAN, in our DFT code (2 atoms): 54 s on 16 vCPUs (Intel Xeon)."]}